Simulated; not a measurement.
{"material": "amorphous Sb₂₀Ge₁₇Te₅₄.₈S₈.₂", "family": "chalcogenide glasses", "design": {"Ge": 17, "As": 0, "Sb": 20, "Si": 0, "Ga": 0, "chalcogens": {"Te": 87, "S": 13}}, "nominal_atomic_percent": {"Sb": 20, "Ge": 17, "Te": 54.81, "S": 8.19}, "method": "One small cell of this glass, which a learned potential quenched from the melt. r²SCAN-D3 in the DFT code relaxed the atoms without spin, in a cell whose volume the potential had set, and HSE06 was run on the result. A gap lies between a cell's highest filled and lowest empty levels at Γ. The gap without tail states leaves about four orbitals per hundred atoms out of each band. The formation energy is from the elements' crystals, with no correction. The quench is many orders of magnitude faster than any real melt's, and the glass has no hydrogen or pores, so a deposited film may be denser or lighter. This composition may crystallise or unmix when it is really melted. In tests r²SCAN-D3 lowered the potential's resting cells by 20 to 75 meV/atom, so the potential's structures are approximate.", "check_against_measurements": "None of these values has been checked against measurements.", "atoms_in_the_cell": {"Ge": 14, "S": 7, "Sb": 16, "Te": 45}, "shows_crystalline_order": false, "formation_energy_ev_per_atom": -0.015, "r2scan_gap_ev": 0.579, "r2scan_gap_without_tail_states_ev": 1.031, "hse06_gap_ev": 0.831, "hse06_gap_without_tail_states_ev": 1.34, "relaxation": {"converged": true, "steps": 15, "energy_change_ev": -2.195, "largest_force_left_ev_per_angstrom": 0.058}, "structure_from_the_learned_potential": {"cubic_cell_side_angstrom": 13.97, "positions_angstrom": {"Ge": [[0.787, 8.634, 8.72], [2.858, 6.019, 11.791], [2.283, 3.17, 1.807], [2.321, 3.874, 13.21], [13.749, 13.729, 3.927], [3.961, 12.448, 0.113], [8.815, 13.443, 4.78], [1.042, 7.658, 11.12], [10.681, 6.443, 5.888], [10.43, 1.077, 11.067], [11.093, 8.391, 12.223], [1.816, 11.155, 10.87], [5.991, 4.671, 13.138], [8.688, 1.237, 1.855]], "S": [[11.867, 10.252, 11.216], [5.749, 13.608, 0.808], [10.137, 0.892, 3.679], [2.467, 10.192, 8.933], [4.265, 10.352, 0.826], [1.39, 9.53, 12.392], [10.023, 12.111, 6.114]], "Sb": [[0.898, 12.42, 7.099], [2.614, 2.475, 5.58], [11.803, 0.596, 13.342], [8.594, 5.57, 1.699], [0.762, 6.649, 1.16], [5.156, 13.007, 5.555], [11.752, 3.867, 3.443], [7.209, 13.164, 12.772], [4.823, 9.568, 12.546], [8.567, 10.096, 5.66], [11.003, 11.071, 9.021], [10.058, 5.053, 10.45], [4.123, 3.586, 9.1], [4.798, 8.842, 7.087], [5.345, 6.978, 3.607], [13.42, 10.83, 0.825]], "Te": [[0.888, 9.106, 2.522], [10.919, 9.232, 0.718], [8.987, 4.745, 4.425], [1.802, 12.121, 4.427], [9.624, 12.96, 0.427], [0.126, 2.791, 12.122], [4.188, 6.81, 0.001], [3.437, 0.418, 7.48], [3.893, 1.562, 3.24], [13.118, 9.975, 6.955], [9.097, 13.155, 9.882], [1.972, 6.772, 7.221], [4.394, 2.528, 12.457], [8.734, 7.181, 11.861], [4.086, 12.445, 11.407], [8.462, 2.697, 12.014], [1.386, 1.111, 10.3], [13.88, 1.906, 2.284], [9.054, 8.969, 8.636], [13.06, 0.511, 6.328], [7.413, 8.136, 2.11], [6.942, 2.162, 9.562], [2.031, 5.307, 3.339], [10.743, 8.619, 4.411], [7.521, 11.665, 3.363], [4.758, 4.115, 6.349], [12.013, 12.02, 2.96], [10.45, 2.913, 0.486], [1.328, 4.66, 8.898], [6.87, 7.158, 6.051], [11.996, 6.261, 1.918], [10.186, 2.51, 7.138], [12.866, 6.437, 12.045], [6.287, 3.923, 1.789], [13.715, 12.819, 10.61], [11.873, 2.536, 9.35], [5.013, 6.037, 10.186], [12.983, 5.198, 5.631], [1.647, 13.323, 0.715], [4.069, 9.379, 4.436], [11.232, 7.127, 8.553], [7.523, 10.32, 12.765], [8.213, 4.333, 8.233], [7.14, 0.978, 6.062], [6.268, 11.289, 7.6]]}}, "structure_relaxed_by_dft": {"cubic_cell_side_angstrom": 13.97, "positions_angstrom": {"Ge": [[1.028, 8.719, 8.552], [2.813, 5.999, 11.735], [2.426, 3.047, 1.962], [2.214, 4.027, 13.467], [13.732, 13.625, 3.897], [3.78, 12.396, 0.032], [8.714, 13.526, 4.882], [1.099, 7.743, 10.876], [10.787, 6.58, 5.507], [10.285, 0.922, 11.098], [11.03, 8.44, 12.279], [1.821, 11.279, 10.797], [6.138, 4.939, 13.001], [8.503, 1.063, 1.909]], "S": [[11.516, 10.458, 11.391], [5.619, 13.423, 0.74], [10.033, 0.904, 3.699], [2.62, 10.338, 8.894], [3.986, 10.232, 0.585], [1.188, 9.646, 12.174], [9.921, 12.108, 6.127]], "Sb": [[0.954, 12.371, 7.077], [2.741, 2.296, 5.641], [11.63, 0.314, 13.379], [8.884, 6.158, 1.883], [0.994, 6.713, 1.286], [5.242, 12.806, 5.744], [12.009, 3.743, 3.467], [7.111, 12.995, 12.683], [4.681, 9.435, 12.347], [8.466, 10.12, 5.566], [11.024, 11.243, 9.081], [10.076, 5.018, 10.46], [3.92, 3.787, 9.141], [4.908, 8.782, 7.506], [5.496, 6.91, 4.007], [13.423, 10.555, 0.951]], "Te": [[0.561, 8.922, 2.967], [10.916, 8.951, 0.817], [8.944, 4.974, 4.543], [1.879, 12.244, 4.297], [9.435, 12.723, 0.386], [0.132, 2.71, 12.384], [4.352, 6.873, 13.841], [3.445, 0.352, 7.618], [4.205, 1.652, 3.341], [13.2, 9.848, 7.081], [8.864, 13.214, 9.75], [2.159, 6.921, 7.012], [4.439, 2.782, 12.742], [8.756, 6.987, 12.023], [4.084, 12.461, 11.361], [8.454, 2.678, 12.066], [1.531, 1.345, 10.4], [13.941, 1.828, 2.379], [9.076, 9.168, 8.542], [13.031, 0.356, 6.296], [7.148, 8.343, 2.255], [6.796, 2.25, 9.69], [2.247, 5.299, 3.373], [10.829, 8.907, 4.415], [7.328, 11.88, 3.443], [4.698, 4.161, 6.429], [11.915, 12.114, 2.758], [10.344, 2.6, 0.528], [1.273, 4.89, 8.688], [6.96, 7.145, 6.463], [12.592, 5.134, 1.075], [10.313, 2.485, 7.233], [12.812, 6.554, 11.694], [6.919, 4.159, 1.603], [13.886, 13.04, 10.306], [11.883, 2.347, 9.498], [4.96, 6.209, 10.072], [13.192, 5.614, 5.227], [1.439, 13.196, 0.6], [3.977, 9.206, 4.839], [10.856, 7.055, 8.19], [7.408, 10.158, 12.393], [8.214, 4.114, 8.233], [6.98, 1.044, 6.068], [6.344, 11.326, 7.92]]}}, "run_times": ["a learned potential's quench at 0.5 K/ps in LAMMPS, 4 melts to a run, 4 runs (399 to 401 atoms): 6,545 to 6,829 s each on 4 vCPUs (AMD EPYC).", "a learned potential's quench of 6 small cells in LAMMPS (81 atoms): 226 s on 4 vCPUs (AMD EPYC).", "r²SCAN-D3 relaxation, 6 runs (78 to 82 atoms): 182 to 348 s each on 16 vCPUs (AMD EPYC, Intel Xeon).", "r²SCAN-D3 single point, 6 runs (78 to 82 atoms): 12 to 17 s each on 16 vCPUs (AMD EPYC, Intel Xeon).", "HSE06 single point, 6 runs (78 to 82 atoms): 29 to 53 s each on 16 vCPUs (AMD EPYC)."]}